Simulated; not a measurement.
{"series": "Ordered monolayers: R = butyl; bare rutile GeO₂(110); 4.20 molecules per nm²", "what_changes": "the head", "about": "These values are gathered from the members' own records, and the series may have further members that aren't given here. A pair of members is compared in the methods that have both. The methods disagree on it if two put it in opposite orders, each by more than any stated margin, and it's otherwise too close to tell if one is within that margin. Signs are counted likewise. A percentage is null where the mean size is within the margin. Agreement between methods doesn't show that they're right.", "quantities": [{"quantity": "the energy of the equation, per molecule, in eV", "methods_and_checks": ["Plane-wave PAW DFT in VASP 6.6.1, at 0 K with no vibrations. rev-vdW-DF2 relaxed the structures, and r²SCAN+rVV10, optB88-vdW and BEEF-vdW are single points on those. These calculations missed our marks against measured monolayers, as their changes of work function are off by 69 to 87%, mostly too negative, and their energies are unchecked. A second, harder search of 55 random layers found a packing over 0.1 eV lower for 3 of them, by up to 0.3 eV (16%). It moved their changes of work function, which depend strongly on the packing, by about 0.14 eV (12%) on average, and by up to 1.6 eV."], "members": [{"member": "R–COOH → RCOO* + H*", "note": "Protons moved as it relaxed. In each cell the molecules have given 2 to the face, where by the equation they give 3. The values are of the relaxed structure.", "rev-vdW-DF2": -2.02, "r²SCAN+rVV10": -2.31, "optB88-vdW": -2.25, "BEEF-vdW": -1.44}, {"member": "R–NH₂ → RNH₂*", "note": "Not every molecule has a bond to the face, going by distances.", "rev-vdW-DF2": -1.67, "r²SCAN+rVV10": -1.81, "optB88-vdW": -1.86, "BEEF-vdW": -1.33}, {"member": "R–OH → RO* + H*", "note": "Protons moved as it relaxed. In each cell the molecules have given 2 to the face, where by the equation they give 3. The values are of the relaxed structure.", "rev-vdW-DF2": -1.6, "r²SCAN+rVV10": -1.8, "optB88-vdW": -1.78, "BEEF-vdW": -1.09}, {"member": "R–PO(OH)₂ → RPO₃H* + H*", "note": "Not every molecule has a bond to the face, going by distances. Protons moved as it relaxed. In each cell the molecules have given 2 to the face, where by the equation they give 3. The values are of the relaxed structure.", "rev-vdW-DF2": -2.64, "r²SCAN+rVV10": -3.01, "optB88-vdW": -2.9, "BEEF-vdW": -1.89}, {"member": "R–SH → RS* + H*", "note": "Not every molecule has a bond to the face, going by distances. Protons moved as it relaxed. In each cell the molecules have given 2 to the face, where by the equation they give 3. The values are of the relaxed structure.", "rev-vdW-DF2": -1.38, "r²SCAN+rVV10": -1.48, "optB88-vdW": -1.55, "BEEF-vdW": -1.08}], "agreement": {"margin": 0.1, "all methods": {"on_each_member's_sign": {"agree": 5, "disagree": 0}, "on_each_pair's_order": {"agree": 8, "disagree": 0, "too_close_to_tell": 2}}, "r²SCAN+rVV10 against rev-vdW-DF2": {"on_each_member's_sign": {"agree": 5, "disagree": 0}, "on_each_pair's_order": {"agree": 9, "disagree": 0, "too_close_to_tell": 1}, "mean_difference": -0.22, "mean_absolute_difference_as_percent_of_the_mean_size": 11.8, "mean_absolute_difference_in_changes_between_members_as_percent_of_their_mean_size": 23.5}, "optB88-vdW against rev-vdW-DF2": {"on_each_member's_sign": {"agree": 5, "disagree": 0}, "on_each_pair's_order": {"agree": 9, "disagree": 0, "too_close_to_tell": 1}, "mean_difference": -0.206, "mean_absolute_difference_as_percent_of_the_mean_size": 11.1, "mean_absolute_difference_in_changes_between_members_as_percent_of_their_mean_size": 7.8}, "BEEF-vdW against rev-vdW-DF2": {"on_each_member's_sign": {"agree": 5, "disagree": 0}, "on_each_pair's_order": {"agree": 8, "disagree": 0, "too_close_to_tell": 2}, "mean_difference": 0.496, "mean_absolute_difference_as_percent_of_the_mean_size": 26.6, "mean_absolute_difference_in_changes_between_members_as_percent_of_their_mean_size": 38.8}}}, {"quantity": "the change of work function, in eV", "methods_and_checks": ["Plane-wave PAW DFT in VASP 6.6.1, at 0 K with no vibrations. rev-vdW-DF2 relaxed the structures, and r²SCAN+rVV10, optB88-vdW and BEEF-vdW are single points on those. These calculations missed our marks against measured monolayers, as their changes of work function are off by 69 to 87%, mostly too negative, and their energies are unchecked. A second, harder search of 55 random layers found a packing over 0.1 eV lower for 3 of them, by up to 0.3 eV (16%). It moved their changes of work function, which depend strongly on the packing, by about 0.14 eV (12%) on average, and by up to 1.6 eV."], "members": [{"member": "R–COOH → RCOO* + H*", "note": "Protons moved as it relaxed. In each cell the molecules have given 2 to the face, where by the equation they give 3. The values are of the relaxed structure.", "rev-vdW-DF2": -2.53, "r²SCAN+rVV10": -2.6, "optB88-vdW": -2.53, "BEEF-vdW": -2.48}, {"member": "R–NH₂ → RNH₂*", "note": "Not every molecule has a bond to the face, going by distances.", "rev-vdW-DF2": -2.89, "r²SCAN+rVV10": -2.95, "optB88-vdW": -2.89, "BEEF-vdW": -2.88}, {"member": "R–OH → RO* + H*", "note": "Protons moved as it relaxed. In each cell the molecules have given 2 to the face, where by the equation they give 3. The values are of the relaxed structure.", "rev-vdW-DF2": -2.22, "r²SCAN+rVV10": -2.27, "optB88-vdW": -2.23, "BEEF-vdW": -2.18}, {"member": "R–PO(OH)₂ → RPO₃H* + H*", "note": "Not every molecule has a bond to the face, going by distances. Protons moved as it relaxed. In each cell the molecules have given 2 to the face, where by the equation they give 3. The values are of the relaxed structure.", "rev-vdW-DF2": -2.65, "r²SCAN+rVV10": -2.71, "optB88-vdW": -2.65, "BEEF-vdW": -2.61}, {"member": "R–SH → RS* + H*", "note": "Not every molecule has a bond to the face, going by distances. Protons moved as it relaxed. In each cell the molecules have given 2 to the face, where by the equation they give 3. The values are of the relaxed structure.", "rev-vdW-DF2": -1.63, "r²SCAN+rVV10": -1.63, "optB88-vdW": -1.63, "BEEF-vdW": -1.58}], "agreement": {"margin": 0.3, "all methods": {"on_each_member's_sign": {"agree": 5, "disagree": 0}, "on_each_pair's_order": {"agree": 7, "disagree": 0, "too_close_to_tell": 3}}, "r²SCAN+rVV10 against rev-vdW-DF2": {"on_each_member's_sign": {"agree": 5, "disagree": 0}, "on_each_pair's_order": {"agree": 8, "disagree": 0, "too_close_to_tell": 2}, "mean_difference": -0.048, "mean_absolute_difference_as_percent_of_the_mean_size": 2.0, "mean_absolute_difference_in_changes_between_members_as_percent_of_their_mean_size": 5.1}, "optB88-vdW against rev-vdW-DF2": {"on_each_member's_sign": {"agree": 5, "disagree": 0}, "on_each_pair's_order": {"agree": 7, "disagree": 0, "too_close_to_tell": 3}, "mean_difference": -0.002, "mean_absolute_difference_as_percent_of_the_mean_size": 0.1, "mean_absolute_difference_in_changes_between_members_as_percent_of_their_mean_size": 0.7}, "BEEF-vdW against rev-vdW-DF2": {"on_each_member's_sign": {"agree": 5, "disagree": 0}, "on_each_pair's_order": {"agree": 7, "disagree": 0, "too_close_to_tell": 3}, "mean_difference": 0.038, "mean_absolute_difference_as_percent_of_the_mean_size": 1.6, "mean_absolute_difference_in_changes_between_members_as_percent_of_their_mean_size": 3.1}}}]}